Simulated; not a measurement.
{"formula": "CsPbAsBr6", "space_group": "P312", "property": "effective masses", "method": {"name": "r²SCAN+rVV10 without spin–orbit coupling or phonons, as the bare bands' conductivity masses, averaged over each edge's carriers at 300 K", "program": "The DFT code and BoltzTraP2 26.3.1"}, "notes": ["A carrier's mass is the harmonic mean over directions.", "The distance to the next band is the least at one k-point, among the states within 0.1 eV of the edge.", "A density-of-states mass gives the effective density of states at 300 K, and can lie under the conductivity mass where a band isn't parabolic.", "Spin–orbit coupling on its heavy atoms can change the masses markedly.", "Coordinates of k are in the reciprocal axes of the conventional cell.", "The remaining notes are on the crystal's structure and ground state.", "Without spin–orbit coupling, the gap in r²SCAN+rVV10 of a halide of Tl or Pb is typically about 10% too narrow.", "With spin–orbit coupling a gap in r²SCAN+rVV10 is usually too narrow, so it needn't be nearer the real one than the gap without."], "caution": "Some of these results are doubtful; see the notes after them.", "structure": {"cell": {"a": 7.371, "c": 7.761}, "sites": [["Cs", "1a", 0, 0, 0], ["Pb", "1d", "1/3", "2/3", 0.5], ["As", "1f", "2/3", "1/3", 0.5], ["Br", "6l", 0.3856, 0.0368, 0.7059]], "relaxed_in": "r²SCAN+rVV10", "starting_structure": "a guess, made by putting other elements into a known structure and scaling its cell"}, "values": {"electron_mass_mₑ": 1.0, "electron_masses_by_direction_mₑ": {"in the ab plane": 0.89, "along c": 1.5}, "electron_density_of_states_mass_mₑ": 0.9, "effective_density_of_conduction_states_at_300_K_per_cm3": 2.2e+19, "conduction_bottom_at": "A", "distance_to_the_next_conduction_band_eV": 0.27, "hole_mass_mₑ": 12, "hole_masses_by_direction_mₑ": {"in the ab plane": 11, "along c": 15}, "hole_density_of_states_mass_mₑ": 15, "effective_density_of_valence_states_at_300_K_per_cm3": 1.5e+21, "valence_top_at": "near k = (0.17, 0.17, 0.43)", "distance_to_the_next_valence_band_eV": 0.07}, "ground_state": {"method": "r²SCAN+rVV10", "program": "dft", "energy_above_hull_meV_per_atom": 99, "magnetic_order": "none"}, "notes_on_the_results": {"on_the_method": {"known_error": "We have no test on bands as narrow as its holes', whose masses depend strongly on the functional, and whose real carriers often hop as small polarons."}}, "run_times": {"this_property": ["r²SCAN+rVV10 single point with band energies, 3 runs (9 atoms, 3×3×3 k-mesh): from 10 s (bands at 1 k-point) to 17 s (bands at 33 k-points) on 4 vCPUs (Intel Xeon), summing to 42 s.", "r²SCAN+rVV10 single point with band energies, 3 runs (9 atoms, 3×3×3 k-mesh): from 11 s (bands at 147 k-points) to 38 s (bands at 320 k-points) on 16 vCPUs (Intel Xeon), summing to 74 s.", "BoltzTraP2, band interpolation and Boltzmann transport (9 atoms, 5 bands, 162 irreducible k-points): 3 s on 4 vCPUs (AMD EPYC).", "Together these used 23 vCPU-minutes."]}}